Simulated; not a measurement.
{"material": "P-3m1 CaMg₂Sb₂(0001) on Pnma BaCl₂(001)", "family": "junctions of semiconductors and insulators", "design": {"substrate": "BaCl2", "film": "CaMg2Sb2", "fit": 1}, "method": "One abrupt interface between two stoichiometric slabs in vacuum, at 0 K, with the film strained to the substrate. Indices are on the axes of each space group's standard setting. Each crystal was relaxed beforehand in r²SCAN+rVV10 in VASP. The learned potential PET-MAD ranked its faces and endings, and with D3 chose the arrangement, and but for magnetic metals and some other magnets set the film's thinning and inner displacements and each slab's far face, which DFT holds as they are. r²SCAN+rVV10 in our DFT code (PAW, 480 eV, dipole correction) relaxed up to 6 Å on each side of the interface, and the same atoms of each slab alone, for up to three pairs of endings. The values are those of the pair with the highest work of separation less the cost of its two cuts, which is the potential's less what the bare slabs gain in DFT. Band edges are those of the unstrained bulk crystals in HSE06, plus any spin–orbit shift from r²SCAN in VASP, lined up by the atoms' potentials in each slab's middle, and followed to the interface along any field there.", "check_against_measurements": {"summary": "The valence offsets were compared with published measurements on 103 pairs, whatever face was measured, and the conduction offsets on 40, many of them derived from measured gaps. They were 0.91 and 0.93 eV off (root mean square). Half of the valence offsets were within 0.38 eV, but 19 missed by over 1 eV, and the worst by 3.9 eV. Sorted afterwards, those with a face that is said to be made neutral by a partly filled plane, or with a warning of a field, did no better than predicting no change, and those with a gap of over 6 eV were about 1.2 eV off. The work and the dipole are unchecked. About a fifth of the library was added after this comparison: most of its magnets, ordered alloys and semimetals, every crystal of over 24 atoms, and those with Pr, Nd or a noble gas.", "properties": {"valence offset": {"bar": "missed, with a mean error in a change of 0.92 eV, against a bar of 0.35 and 1.76 for predicting no change", "least_change_taken_as_resolved": "0.95 eV"}, "conduction offset": {"bar": "missed, with a mean error in a change of 0.70 eV, against a bar of 0.35 and 1.42 for predicting no change", "least_change_taken_as_resolved": "0.95 eV"}}}, "warnings": ["Nothing tests how far the two crystals would react in time, or whether this interface could be grown. Other faces, endings or oxygen contents can give very different values."], "substrate": {"formula": "BaCl2", "space_group": "Pnma", "lattice_lengths_A": [7.823, 4.708, 9.422], "face": "(001)", "cells_in_the_ending": 1, "outer_planes_before_relaxing": "Cl, Ba at 0.5 Å, Cl at 1.0 Å, Cl at 2.3 Å", "on_the_relaxed_bare_face": "each element's outermost atom lies at a depth of 0.0 Å for Cl and 0.7 Å for Ba", "hse06_gap_eV": 6.25, "r2scan_rvv10_gap_without_spin_orbit_coupling_eV": 5.46, "spin_orbit_coupling_included": true, "bare_ionisation_energy_eV": 7.25, "bare_electron_affinity_eV": 1.0}, "film": {"formula": "CaMg2Sb2", "space_group": "P-3m1", "lattice_lengths_A": [4.652, 4.652, 7.538], "face": "(0001)", "cells_in_the_ending": 1, "outer_planes_before_relaxing": "Mg, Sb at 0.9 Å, Ca at 2.8 Å", "on_the_relaxed_bare_face": "each element's outermost atom lies at a depth of 0.0 Å for Mg, 0.6 Å for Sb and 2.6 Å for Ca", "note": "The lattice lengths are the unstrained crystal's, and the bare levels the strained film's.", "hse06_gap_eV": 1.17, "r2scan_rvv10_gap_without_spin_orbit_coupling_eV": 1.15, "spin_orbit_coupling_included": true, "bare_ionisation_energy_eV": 3.75, "bare_electron_affinity_eV": 2.58}, "fit": "2 cells of CaMg₂Sb₂(0001) on 1 of BaCl₂(001), with [11-20] along [010], in 36.8 Å² and 54 atoms; the film is strained by +1.2% and −2.9% in the plane and +0.7% along its normal", "values": {"valence_offset_eV": 4.51, "conduction_offset_eV": -0.56, "work_of_separation_J_per_m2": 0.77, "shortest_distance_across_A": 2.48, "interface_dipole_eV": 1.02, "alignment": "straddling (type I), with the lower conduction edge in CaMg₂Sb₂ and the higher valence edge in CaMg₂Sb₂"}, "standard_errors": {}, "definitions": {"valence_offset_eV": "The film's valence edge less the substrate's.", "conduction_offset_eV": "The film's conduction edge less the substrate's.", "work_of_separation_J_per_m2": "The energy to part the interface into two relaxed slabs, with the film still strained.", "shortest_distance_across_A": "The shortest distance between an atom of the substrate and one of the film.", "interface_dipole_eV": "How far joining raises the film's levels against the substrate's, from where a common vacuum level puts them."}, "search": ["the learned potential PET-MAD, with D3's dispersion, relaxed 32 placings, and has a work of separation of 0.87 J/m² for this one", "BaCl₂ ends, before relaxing and in one cell of its face, in Cl, Ba at 0.5 Å, Cl at 1.0 Å, Cl at 2.3 Å", "CaMg₂Sb₂ ends, before relaxing and in one cell of its face, in Mg, Sb at 0.9 Å, Ca at 2.8 Å"], "other_endings": [], "bonding": "shortest distance across 2.48 Å (Mg–Cl, the film's atom first); contacts within 1.17 times their covalent radii and 0.7 Å of both atoms' shortest: Mg–Cl 5.4 per nm² at 2.48–2.50 Å, Sb–Ba 5.4 per nm² at 3.96 Å", "structure": {"cell_A": [[4.708, 0.0, 0.0], [0.0, 7.823, 0.0], [0.0, 0.0, 53.76]], "symbols": "Cl Ba Cl Cl Ba Cl Cl Ba Cl Cl Ba Cl Cl Ba Cl Cl Ba Cl Cl Ba Cl Cl Ba Cl Mg Sb Ca Sb Mg Mg Sb Ca Sb Mg Mg Sb Ca Sb Mg Mg Sb Ca Sb Mg Mg Sb Ca Sb Mg Mg Sb Ca Sb Mg", "substrate_atoms": 24, "positions_from_the_learned_potential_A": [[3.53, 7.71, 7.05], [1.17, 5.92, 7.73], [1.17, 2.83, 7.79], [3.53, 4.97, 9.36], [3.52, 1.92, 9.64], [1.17, 7.59, 10.3], [1.18, 3.67, 11.74], [3.53, 5.86, 12.25], [3.53, 1.12, 12.72], [1.18, 6.7, 14.02], [1.18, 1.96, 14.49], [3.53, 4.14, 14.98], [3.53, 0.23, 16.46], [1.18, 5.88, 16.96], [1.18, 2.79, 17.43], [3.53, 5.04, 18.73], [3.53, 1.95, 19.2], [1.18, 7.55, 19.78], [1.18, 3.71, 21.18], [3.54, 5.9, 21.63], [3.54, 1.08, 22.16], [1.19, 6.7, 23.69], [1.18, 2.01, 23.89], [3.53, 4.01, 24.15], [3.54, 0.54, 46.71], [1.19, 7.09, 46.09], [1.19, 1.86, 44.12], [3.54, 0.57, 42.28], [1.19, 7.12, 41.34], [3.54, 0.55, 39.37], [1.19, 7.1, 38.43], [1.19, 1.88, 36.56], [3.54, 0.57, 34.69], [1.19, 7.12, 33.75], [3.54, 0.55, 31.78], [1.19, 7.11, 30.87], [1.2, 1.81, 28.93], [3.55, 0.61, 26.79], [1.19, 6.93, 26.14], [1.18, 4.45, 46.71], [3.54, 3.18, 46.09], [3.55, 5.77, 44.12], [1.19, 4.48, 42.28], [3.55, 3.21, 41.34], [1.19, 4.46, 39.37], [3.54, 3.19, 38.43], [3.54, 5.79, 36.56], [1.19, 4.48, 34.69], [3.55, 3.21, 33.75], [1.19, 4.46, 31.78], [3.54, 3.18, 30.86], [3.54, 5.88, 29.05], [1.19, 4.51, 27.41], [3.54, 3.4, 26.53]], "relaxed_positions_A": [[3.53, 7.71, 7.05], [1.17, 5.92, 7.73], [1.17, 2.83, 7.79], [3.53, 4.97, 9.36], [3.52, 1.92, 9.64], [1.17, 7.59, 10.3], [1.18, 3.67, 11.74], [3.53, 5.86, 12.25], [3.53, 1.12, 12.72], [1.18, 6.7, 14.02], [1.18, 1.96, 14.49], [3.53, 4.14, 14.98], [3.53, 0.23, 16.46], [1.18, 5.88, 16.96], [1.18, 2.79, 17.43], [3.53, 5.04, 18.73], [3.53, 1.95, 19.2], [1.18, 7.57, 19.72], [1.18, 3.7, 21.13], [3.54, 5.89, 21.65], [3.54, 1.08, 22.13], [1.18, 6.67, 23.64], [1.18, 2.0, 23.89], [3.54, 3.98, 24.1], [3.54, 0.53, 46.75], [1.19, 7.08, 46.13], [1.19, 1.85, 44.16], [3.54, 0.56, 42.32], [1.19, 7.11, 41.37], [3.54, 0.54, 39.41], [1.19, 7.09, 38.46], [1.19, 1.86, 36.6], [3.54, 0.56, 34.73], [1.19, 7.11, 33.78], [3.54, 0.54, 31.82], [1.19, 7.1, 30.88], [1.19, 1.81, 28.97], [3.54, 0.6, 26.75], [1.19, 6.9, 26.12], [1.18, 4.44, 46.75], [3.54, 3.17, 46.13], [3.54, 5.76, 44.16], [1.19, 4.47, 42.32], [3.54, 3.19, 41.37], [1.19, 4.45, 39.41], [3.54, 3.18, 38.46], [3.54, 5.78, 36.6], [1.19, 4.47, 34.73], [3.54, 3.19, 33.78], [1.19, 4.45, 31.82], [3.54, 3.17, 30.87], [3.54, 5.87, 29.05], [1.19, 4.48, 27.37], [3.54, 3.39, 26.51]], "largest_force_eV_per_A": 0.059}, "run_times": ["structure search with the learned potential PET-MAD and D3 (54 atoms): 90 s on 16 vCPUs (AMD EPYC).", "r²SCAN+rVV10 potentials and edges of a bulk crystal in our DFT code, 2 runs (5 to 12 atoms): 4 to 6 s each on 16 vCPUs (AMD EPYC, Intel Xeon).", "HSE06 band edges of a bulk crystal in our DFT code, 2 runs (5 to 12 atoms): 7 s each on 16 vCPUs (AMD EPYC).", "r²SCAN+rVV10 relaxation of a slab in our DFT code, 3 runs (24 to 54 atoms): 21 to 121 s each on 16 vCPUs (Intel Xeon).", "r²SCAN+rVV10 single point of a slab in our DFT code, 3 runs (24 to 54 atoms): 25 to 83 s each on 16 vCPUs (Intel Xeon)."]}